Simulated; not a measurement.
{"property": "nucleation of a metal on a surface: a small cluster, flat against heaped", "metal": "Mn", "atoms": 4, "substrate": "graphene", "series": ["Mn clusters on graphene, by the number of atoms", "Clusters of 4 atoms on graphene, by the metal", "Clusters of 4 Mn atoms, by the substrate"], "slab": "It's one free-standing layer. Its cell has 50 atoms.", "method": "Plane-wave PAW DFT, with a dipole correction, a 4×4 k-mesh and 0.05 eV of Gaussian smearing, from which the energies are extrapolated to none. r²SCAN+rVV10 (cutoff 510 eV) chose the structures. PBEsol (420 eV) and rev-vdW-DF2 (420 eV) relaxed those again wherever they give a value, with no wider search. Each of these has its own lattice constant. In the DFT code each final energy had a search for lower electronic states with collinear spins, which doesn't try every magnetic order. There is no spin–orbit, zero-point or thermal term, and no vibrations were calculated. The free atom is in each method's lowest state, which needn't be the real atom's.", "search": "The learned potentials PET-MAD-S v1.6.0 and PET-OMat-S v1.0.0 (with D3) and a third one relaxed 450 random, grown and altered starts, and any that split or came within 4.3 Å of its periodic image was dropped. r²SCAN+rVV10 at 450 eV on a 2×2 k-mesh shifted off Γ began to relax 18 of their low structures, and went on with 8, of which 4 had the full settings. A potential also chose some of the relaxations' steps, but every structure here ends on DFT's own forces (at most 0.06 eV/Å, or 0.08 in the other relaxed methods).", "definitions": "A cluster is heaped if an atom sits on top of others, or stands over 1.2 Å above one and clearly further from the slab, so an upright one counts. Any other is called flat, and can be tilted, puckered or even three-dimensional. Either may be a saddle. One under which a bond of the slab has parted counts apart, as reacted. Reactions, alloying and defects weren't searched for. But for their difference, the energies are of the lower of flat and heaped, and a positive binding is a gain.", "known_errors": "This method missed our own marks against measurements. In r²SCAN+rVV10, dimers' binding on metals had a median error of 47% (0.09 eV; always guessing the measured median gives 34%), too strong in 6 of 14, with the right sign in 10 of 11 changes over 0.1 eV. Lone atoms' binding, nearly all on metals, had a median error of 26% (0.53 eV; always guessing the measured median gives 15%), too strong in 21 of 26, with the right sign in 48 of 62 changes over 0.1 eV. Whether the flat cluster of six is the lower gave the observed wetting in 50 of 59 pairs, and wrongly said 'wets' in 9 and 'does not wet' in 0, while guessing that metals alone are wetted gets 50. No nitride, silica or passivated face was among these. A search of twice the effort from another seed, on 25 random pairs of this sort, ended over 0.1 eV lower for 8 of 129 structures and as much higher for 1 (by at most 1.2 eV, or 11% of that one's binding against free atoms). It found 6 forms that the first hadn't, and missed 3. With a denser mesh (and a metal one layer thicker) or a wider sheet, the binding per atom of 12 clusters of four against free atoms moved by at most 0.09 eV (2%). Heaped less flat moved by at most 0.11 eV (10% of its mean size), but for one case whose new search missed the lowest heap, by 2.0 eV.", "energies_eV": {"heaped less flat, for the whole cluster (positive if flat is lower)": {"r²SCAN+rVV10": -0.46, "PBEsol": -1.0, "rev-vdW-DF2": -1.03}, "binding per atom, against lone adatoms": {"r²SCAN+rVV10": 0.88, "PBEsol": 1.42, "rev-vdW-DF2": 1.28}, "binding of the last atom, against a lone adatom": {"r²SCAN+rVV10": 1.28, "PBEsol": 2.02, "rev-vdW-DF2": 1.98}, "binding per atom, against free atoms": {"r²SCAN+rVV10": 1.29, "PBEsol": 1.9, "rev-vdW-DF2": 1.48}, "binding against two clusters, of 2 and 2 atoms": {"r²SCAN+rVV10": 2.02, "PBEsol": 2.96, "rev-vdW-DF2": 2.56}}, "agreement_on_the_sign": {"heaped less flat, for the whole cluster (positive if flat is lower)": "all 3 methods agree", "binding per atom, against lone adatoms": "all 3 methods agree"}, "structures_in_r²SCAN+rVV10": {"surface_cell_ang": [[12.27, 0.0], [6.14, 10.63]], "flat": {"shape": "planar", "raised_atoms": 0, "distances_between_neighbours_ang": [2.67, 2.7, 2.7, 2.74, 2.74], "each_atom's_nearest_in_the_slab_ang": ["C 2.69, C 3.02, C 3.03, C 3.04", "C 2.51, C 2.52, C 2.53, C 2.53, C 2.53, C 2.53", "C 2.66, C 2.99, C 2.99, C 3.01", "C 2.51, C 2.52, C 2.52, C 2.53, C 2.53, C 2.53"], "heights_over_the_clean_slab's_highest_atom_but_H_ang": [2.58, 2.04, 2.55, 2.04], "largest_move_of_a_slab_atom_but_H_ang": 0.12, "bader_charge_e": 1.35, "atoms'_Hirshfeld_moments_muB": [4.7, 4.5, -4.7, -4.5], "moment_of_the_cell_muB": 0.0, "work_function_eV": 3.46, "binding_within_the_cluster_lifted_off_and_frozen_eV": 3.41, "binding_of_that_frozen_cluster_to_the_slab_eV": 1.29, "distance_to_its_periodic_image_ang": 7.7, "atoms_from_its_middle_ang": ["Mn 1.14 0.69 0.28", "Mn 1.16 -1.99 -0.26", "Mn -1.15 -0.69 0.25", "Mn -1.15 2.00 -0.26"], "nearest_slab_atoms_ang": ["C -1.23 0.71 -2.42", "C 1.24 -0.70 -2.42", "C 0.00 -1.42 -2.42", "C 0.01 1.42 -2.42", "C -2.46 1.42 -2.34", "C 2.47 -1.41 -2.34", "C 0.00 -2.84 -2.34", "C 0.01 2.84 -2.34", "C -2.46 2.84 -2.26", "C 2.47 -2.83 -2.26", "C -1.22 3.55 -2.26", "C 1.23 -3.55 -2.26", "C -1.23 -0.71 -2.41", "C 1.24 0.72 -2.42", "C -2.46 -1.42 -2.34", "C 2.47 1.42 -2.34"]}, "heaped": {"shape": "three-dimensional", "raised_atoms": 2, "distances_between_neighbours_ang": [2.53, 2.59, 2.65, 2.65, 2.68, 2.68], "each_atom's_nearest_in_the_slab_ang": ["C 3.93", "C 2.35, C 2.35, C 2.40, C 2.41, C 2.43, C 2.44", "C 3.92", "C 2.34, C 2.35, C 2.39, C 2.42, C 2.43, C 2.45"], "heights_over_the_clean_slab's_highest_atom_but_H_ang": [3.86, 1.9, 3.85, 1.9], "largest_move_of_a_slab_atom_but_H_ang": 0.04, "bader_charge_e": 1.08, "atoms'_Hirshfeld_moments_muB": [4.6, -4.0, 4.6, -4.0], "moment_of_the_cell_muB": 1.2, "work_function_eV": 3.35, "binding_within_the_cluster_lifted_off_and_frozen_eV": 4.14, "binding_of_that_frozen_cluster_to_the_slab_eV": 1.01, "distance_to_its_periodic_image_ang": 9.7, "atoms_from_its_middle_ang": ["Mn 1.12 -0.59 0.98", "Mn -0.63 -1.13 -0.98", "Mn -1.12 0.59 0.97", "Mn 0.64 1.13 -0.98"], "nearest_slab_atoms_ang": ["C 0.62 2.49 -2.88", "C -0.60 -2.50 -2.88", "C -1.84 -1.78 -2.88", "C 1.87 1.77 -2.88", "C -0.61 1.78 -2.91", "C 0.63 -1.79 -2.91", "C -1.85 -0.36 -2.91", "C 1.87 0.35 -2.91", "C -0.61 0.35 -2.91", "C 0.63 -0.37 -2.91", "C 0.62 3.90 -2.87", "C -0.60 -3.92 -2.87", "C -3.07 -2.50 -2.87", "C 3.09 2.48 -2.87"]}}, "lone_adatom": {"binding_against_the_free_atom_eV": {"r²SCAN+rVV10": 0.41, "PBEsol": 0.48, "rev-vdW-DF2": 0.2}, "in_r²SCAN+rVV10": {"each_atom's_nearest_in_the_slab_ang": ["C 2.49, C 2.50, C 2.50, C 2.50, C 2.50, C 2.51"], "heights_over_the_clean_slab's_highest_atom_but_H_ang": [2.04], "largest_move_of_a_slab_atom_but_H_ang": 0.02, "bader_charge_e": 0.65, "atoms'_Hirshfeld_moments_muB": [5.5], "moment_of_the_cell_muB": 5.8, "work_function_eV": 3.48}}, "free_atom's_unpaired_electrons": {"r²SCAN+rVV10": 5.0, "PBEsol": 5.0, "rev-vdW-DF2": 5.0}, "clean_slab_in_r²SCAN+rVV10": {"work_function_eV": 4.27}, "other_runs": "Those of the lone adatom, the clean slab and the other references are in this pair's record of two atoms, and each smaller cluster's in its own.", "run_times": ["relaxations with a learned potential, and not DFT, 5 runs (54 atoms): 2 to 14 s each on one shared H100.", "search for a cluster's structures on the learned potential PET-MAD-S v1.6.0 (54 atoms): 221 s on 8 vCPUs (Intel Xeon).", "search for a cluster's structures on the learned potential PET-OMat-S v1.0.0 (54 atoms): 309 s on 8 vCPUs (AMD EPYC).", "r²SCAN+rVV10 points of a first look at a cluster, in the DFT code, 9 runs (54 atoms): 83 to 633 s each on 8 vCPUs (AMD EPYC, AMD EPYC 9755, Intel Xeon).", "r²SCAN+rVV10 points of a first look at a cluster (first steps chosen on PET-MAD-S v1.6.0, corrected to them), in the DFT code, 4 runs (54 atoms): 190 to 358 s each on 8 vCPUs (AMD EPYC 9755, Intel Xeon).", "r²SCAN+rVV10 points of a first look at a cluster (first steps chosen on PET-OMat-S v1.0.0, corrected to them), in the DFT code, 5 runs (54 atoms): 125 to 338 s each on 8 vCPUs (AMD EPYC, Intel Xeon).", "r²SCAN+rVV10 points that relax a cluster, in the DFT code, 7 runs (54 atoms): 222 to 2,050 s each on 8 vCPUs (AMD EPYC 9755, Intel Xeon).", "r²SCAN+rVV10 points that relax a cluster (first steps chosen on PET-OMat-S v1.0.0, corrected to them), in the DFT code (54 atoms): 134 s on 8 vCPUs (Intel Xeon).", "r²SCAN+rVV10 points that relax a cluster, with the search for lower states, in the DFT code, 3 runs (54 atoms): 1,212 to 2,200 s each on 16 vCPUs (AMD EPYC, Intel Xeon).", "r²SCAN+rVV10 points that relax a cluster, with the search for lower states (first steps chosen on PET-OMat-S v1.0.0, corrected to them), in the DFT code (54 atoms): 2,572 s on 16 vCPUs (Intel Xeon).", "PBEsol points that relax a cluster, with the search for lower states, in the DFT code (54 atoms): 457 s on 16 vCPUs (Intel Xeon).", "rev-vdW-DF2 points that relax a cluster, with the search for lower states, in the DFT code (54 atoms): 735 s on 16 vCPUs (AMD EPYC 9755).", "r²SCAN+rVV10 single points of a cluster lifted off its slab, with the search for lower states, in the DFT code, 2 runs (4 atoms): 171 to 234 s each on 8 vCPUs (AMD EPYC 9755).", "PBEsol points that relax a cluster, with the search for lower states (first steps chosen on PET-OMat-S v1.0.0, corrected to them), in the DFT code (54 atoms): 448 s on 16 vCPUs (AMD EPYC).", "rev-vdW-DF2 points that relax a cluster, with the search for lower states (first steps chosen on PET-OMat-S v1.0.0, corrected to them), in the DFT code (54 atoms): 301 s on 16 vCPUs (AMD EPYC)."]}